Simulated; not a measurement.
{"series": "Adsorption of ZrCp(NMe2)3 on wurtzite ZnO(10-10)", "what_changes": "how the surface is ended", "about": "These values are gathered from the members' own records, and the series may have further members that aren't given here. A pair of members is compared in the methods that have both. The methods disagree on it if two put it in opposite orders, each by more than any stated margin, and it's otherwise too close to tell if one is within that margin. Signs are counted likewise. A percentage is null where the mean size is within the margin. Agreement between methods doesn't show that they're right.", "quantities": [{"quantity": "adsorption energy, in eV", "methods_and_checks": ["Plane-wave PAW DFT, with one adsorbate in a periodic slab's cell. A learned potential proposed the poses, r²SCAN+rVV10 relaxed the best, and the other functionals took its lowest structure, which they relaxed again on metals and left as it was elsewhere, so another form may be lower in them. Each value is for the lowest structure found in which the adsorbate stays whole, counted from the clean slab and the free adsorbate, and is negative for binding. A member that reacted in every start, or in effect in its lowest structure, is missing. Reactions weren't searched for and no barrier was calculated, so a member with no remark on a lower product may be only metastable too. Members can also differ in their cell, as each one's coverage shows, and unlike surfaces in their slab's thickness and in how fully they're ended."], "members": [{"member": "bare wurtzite ZnO(10-10)", "note": "0.5 per nm²; Zr bonded to the surface's O at 2.16 Å, with 1 Zr–N bond much stretched; its class is unchecked against measurements; its own record has a doubt", "r²SCAN+rVV10": -3.18, "rev-vdW-DF2": -2.63, "RPBE-D3": -3.03, "HSE06-D3": -3.18, "ωB97M-V": -3.31}, {"member": "fluorinated wurtzite ZnO(10-10), with 11.9 F per nm²", "note": "0.5 per nm²; Zr bonded to the surface's F at 2.21 Å, with 1 Zn–O bond of the slab opened; counted from a metastable form of the clean slab; its class is unchecked against measurements", "r²SCAN+rVV10": -2.74, "rev-vdW-DF2": -2.3, "RPBE-D3": -2.23, "HSE06-D3": -2.51, "ωB97M-V": -2.78}, {"member": "hydroxylated wurtzite ZnO(10-10), with 3.0 terminal OH, 3.0 bridging OH and 3.0 H₂O per nm²", "note": "0.7 per nm²; Zr bonded to the surface's O at 2.17 Å, hydrogen-bonded; the search also met a lower product of a reaction, at -1.74 eV in r²SCAN+rVV10; its class is unchecked against measurements", "r²SCAN+rVV10": -1.13, "rev-vdW-DF2": -0.77, "RPBE-D3": -0.93, "HSE06-D3": -1.03, "ωB97M-V": -1.04}], "agreement": {"margin": 0.05, "all methods": {"on_each_member's_sign": {"agree": 3, "disagree": 0}, "on_each_pair's_order": {"agree": 3, "disagree": 0}}, "rev-vdW-DF2 against r²SCAN+rVV10": {"on_each_member's_sign": {"agree": 3, "disagree": 0}, "on_each_pair's_order": {"agree": 3, "disagree": 0}, "mean_difference": 0.45, "mean_absolute_difference_as_percent_of_the_mean_size": 19.1, "mean_absolute_difference_in_changes_between_members_as_percent_of_their_mean_size": 9.3}, "RPBE-D3 against r²SCAN+rVV10": {"on_each_member's_sign": {"agree": 3, "disagree": 0}, "on_each_pair's_order": {"agree": 3, "disagree": 0}, "mean_difference": 0.287, "mean_absolute_difference_as_percent_of_the_mean_size": 12.2, "mean_absolute_difference_in_changes_between_members_as_percent_of_their_mean_size": 17.6}, "HSE06-D3 against r²SCAN+rVV10": {"on_each_member's_sign": {"agree": 3, "disagree": 0}, "on_each_pair's_order": {"agree": 3, "disagree": 0}, "mean_difference": 0.11, "mean_absolute_difference_as_percent_of_the_mean_size": 4.7, "mean_absolute_difference_in_changes_between_members_as_percent_of_their_mean_size": 11.2}, "ωB97M-V against r²SCAN+rVV10": {"on_each_member's_sign": {"agree": 3, "disagree": 0}, "on_each_pair's_order": {"agree": 3, "disagree": 0}, "mean_difference": -0.0267, "mean_absolute_difference_as_percent_of_the_mean_size": 3.7, "mean_absolute_difference_in_changes_between_members_as_percent_of_their_mean_size": 10.7}}}]}